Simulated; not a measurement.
{"material": "P6₃/mmc V₂AlC(0001) on Fm-3m PbSe(111)", "family": "metals on semiconductors and insulators", "design": {"substrate": "PbSe", "film": "V2AlC", "fit": 1}, "method": "One abrupt interface between two stoichiometric slabs in vacuum, at 0 K, with the film strained to the substrate. Indices are on the axes of each space group's standard setting. Each crystal was relaxed beforehand in r²SCAN+rVV10 in VASP. The learned potential PET-MAD ranked its faces and endings, and with D3 chose the arrangement, and but for magnetic metals and some other magnets set the film's thinning and inner displacements and each slab's far face, which DFT holds as they are. r²SCAN+rVV10 in our DFT code (PAW, 480 eV, dipole correction) relaxed up to 6 Å on each side of the interface, and the same atoms of each slab alone, for up to three pairs of endings. The values are those of the pair with the highest work of separation less the cost of its two cuts, which is the potential's less what the bare slabs gain in DFT. Band edges are those of the unstrained bulk crystals in HSE06, plus any spin–orbit shift, lined up by the atoms' potentials in each slab's middle, and followed to the interface along any field there. The spin–orbit shifts of PbSe are HSE06's own, on that build. They're how far the whole zone's edges move, against the mean potential, when the coupling is turned on.", "check_against_measurements": {"summary": "The barriers were compared with published measurements on 249 pairs, whatever face was measured and with a pair's two barriers related by its measured gap, and were 0.45 eV off for electrons and 0.53 for holes (root mean square), with the largest misses on wide gaps. Their differences between two substrates under one metal beat predicting none, though for electrons only narrowly without the gaps of over 5 eV, but those between two metals on one substrate didn't: they were 0.44 eV off against 0.38, though 70% of those measured at 0.2 eV or more had the right sign. The works were compared with those of 62 pairs, mostly from liquid drops on ceramics or glass and then raised by 28% (the median by which the solid metals' calculated surface energies exceed their liquids' measured surface tensions), and were 0.76 J/m² too high on average, most of all on nitrides, SiC and diamond, and their differences were worse than predicting none (1.04 against 0.54 J/m²). The dipole is unchecked. Where two metals' barriers were calculated to differ by 0.65 eV or more, the measured difference was typically a third of that, so a ranking of metals is the calculation's, and may not hold in real contacts. The 25 electron barriers that were calculated at 0.6 eV or less, with 1.5 eV or more for holes, were 0.5 eV too low on average. About a fifth of the library was added after this comparison: most of its magnets, ordered alloys and semimetals, every crystal of over 24 atoms, and those with Pr, Nd or a noble gas. Eleven electron barriers with those metals, seven of them Cr's, were then 0.77 eV off, or 0.43 without Cr on BN, which was 2.2 eV too low. Three more were stopped unfinished.", "properties": {"electron barrier": {"bar": "missed, with an error in a change of substrate of 0.63 eV, against a bar of 0.40 and 1.31 for predicting no change", "least_change_taken_as_resolved": "0.65 eV"}, "hole barrier": {"bar": "missed, with an error in a change of substrate of 0.80 eV, against a bar of 0.40 and 1.71 for predicting no change", "least_change_taken_as_resolved": "0.8 eV"}}, "failed": {"a barrier's change between two metals on one substrate": "an error of 0.44 eV, against a bar of 0.40 and 0.38 for predicting no change", "work of separation": "an error in a change of 1.04 J/m², against a bar of 0.45 and 0.54 for predicting no change"}}, "known_limit": "Against measurements of liquid metals on crystals with a gap, this method's works of separation did worse than predicting no change. They are those of ideal, clean faces, and can be many times the measured ones, above all on diamond, SiC and nitrides. Our DFT code often warns that a k-mesh, which is shifted off Γ, lacks the crystal's symmetry. For 107 bulk crystals with that warning, the HSE06 gaps were within 0.1 eV of VASP's. Its effect on the slabs is untested.", "warnings": ["Nothing tests how far the two crystals would react in time, or whether this interface could be grown. Other faces, endings or oxygen contents can give very different values."], "caution": "Some of these results are doubtful; see the notes after them.", "substrate": {"formula": "PbSe", "space_group": "Fm-3m", "lattice_lengths_A": [6.145, 6.145, 6.145], "face": "(111)", "cells_in_the_ending": 2, "outer_planes_before_relaxing": "Pb, Se₂ at 1.8 Å", "on_the_relaxed_bare_face": "each element's outermost atom lies at a depth of 0.0 Å for Pb and 1.3 Å for Se", "hse06_gap_eV": 0.15, "r2scan_rvv10_gap_without_spin_orbit_coupling_eV": 0.57, "spin_orbit_coupling_included": true, "bare_ionisation_energy_eV": 4.08, "bare_electron_affinity_eV": 3.92}, "film": {"formula": "V2AlC", "space_group": "P6_3/mmc", "lattice_lengths_A": [2.88, 2.88, 13.097], "face": "(0001)", "cells_in_the_ending": 1, "outer_planes_before_relaxing": "V, C at 1.1 Å, V at 2.3 Å", "on_the_relaxed_bare_face": "each element's outermost atom lies at a depth of 0.0 Å for V, 1.0 Å for C and 4.3 Å for Al", "note": "The lattice lengths are the unstrained crystal's, and the bare levels the strained film's.", "bare_work_function_eV": 4.89}, "fit": "9 cells of V₂AlC(0001) on 4 of PbSe(111), with [1-210] along [10-1], in 65.4 Å² and 128 atoms; the film is strained by +0.6% and +0.6% in the plane and −0.4% along its normal", "values": {"electron_barrier_eV": null, "hole_barrier_eV": null, "work_of_separation_J_per_m2": 2.69, "shortest_distance_across_A": 2.42, "interface_dipole_eV": null}, "standard_errors": {"electron_barrier_eV": null, "hole_barrier_eV": null, "interface_dipole_eV": null}, "definitions": {"electron_barrier_eV": "The substrate's conduction edge less the Fermi level.", "hole_barrier_eV": "The Fermi level less the substrate's valence edge.", "work_of_separation_J_per_m2": "The energy to part the interface into two relaxed slabs, with the film still strained.", "shortest_distance_across_A": "The shortest distance between an atom of the substrate and one of the film.", "interface_dipole_eV": "How far joining raises the film's levels against the substrate's, from where a common vacuum level puts them.", "standard_errors": "Rough allowances for tied endings, a field in a slab, charge in r²SCAN's bands or a semimetal's gap on the k-mesh. They aren't statistical, and leave out the method's own error."}, "search": ["the learned potential PET-MAD, with D3's dispersion, relaxed 32 placings of 2 pairs of endings, and has a work of separation of 3.09 J/m² for this one", "PbSe(111) is made neutral by a partly filled outer plane, and ends, before relaxing and in 2 cells of its face, in Pb, Se₂ at 1.8 Å", "V₂AlC ends, before relaxing and in one cell of its face, in V, C at 1.1 Å, V at 2.3 Å"], "other_endings": [], "bonding": "shortest distance across 2.42 Å (V–Se, the film's atom first); contacts within 1.17 times their covalent radii and 0.7 Å of both atoms' shortest: V–Se 15.3 per nm² at 2.42–2.89 Å, V–Pb 12.2 per nm² at 2.82–3.15 Å", "structure": {"cell_A": [[-8.69, 0.0, 0.0], [4.345, -7.526, 0.0], [0.0, 0.0, 50.4]], "symbols": "Pb Se Se Pb Pb Se Se Pb Pb Se Se Pb Pb Se Se Pb Pb Se Se Pb Pb Se Se Pb Pb Se Se Pb Pb Se Se Pb Pb Se Se Pb Pb Se Se Pb Pb Se Se Pb Pb Se Se Pb Pb Se Se Pb Pb Se Se Pb Al V C V Al V C V Al V C V Al V C V Al V C V Al V C V Al V C V Al V C V Al V C V Al V C V Al V C V Al V C V Al V C V Al V C V Al V C V Al V C V Al V C V Al V C V", "substrate_atoms": 56, "positions_from_the_learned_potential_A": [[-0.1, -5.08, 6.84], [-2.11, -6.23, 8.33], [-0.09, -2.56, 8.21], [2.16, -3.78, 10.15], [-2.23, -3.79, 10.01], [0.05, -4.98, 11.91], [-4.4, -5.05, 11.84], [-2.17, -6.27, 13.65], [-0.0, -2.51, 13.65], [2.17, -3.76, 15.42], [-2.17, -3.76, 15.42], [-0.0, -5.02, 17.2], [-4.35, -5.02, 17.2], [-2.17, -6.27, 18.97], [-0.0, -2.51, 18.97], [2.17, -3.76, 20.74], [-2.17, -3.76, 20.74], [-0.0, -5.02, 22.52], [-4.35, -5.02, 22.52], [-2.17, -6.27, 24.29], [-0.0, -2.51, 24.29], [2.16, -3.8, 26.02], [-2.2, -3.76, 26.15], [-0.01, -5.17, 27.78], [-4.33, -5.11, 27.71], [-2.23, -6.01, 29.75], [0.55, -4.19, 30.78], [-2.25, -3.0, 30.23], [-2.28, -1.32, 6.84], [-4.28, -2.46, 8.33], [2.08, -6.32, 8.21], [-0.01, -0.01, 10.15], [-4.4, -0.03, 10.01], [-2.12, -1.22, 11.91], [-6.57, -1.28, 11.84], [-4.35, -2.51, 13.65], [2.17, -6.27, 13.65], [-0.0, -0.0, 15.42], [-4.35, -0.0, 15.42], [-2.17, -1.25, 17.2], [-6.52, -1.25, 17.2], [-4.35, -2.51, 18.97], [2.17, -6.27, 18.97], [-0.0, -0.0, 20.74], [-4.35, -0.0, 20.74], [-2.17, -1.25, 22.52], [-6.52, -1.25, 22.52], [-4.35, -2.51, 24.29], [2.17, -6.27, 24.29], [-4.3, -7.49, 26.07], [-0.01, -7.52, 26.05], [-2.2, -1.1, 27.59], [-6.66, -1.45, 29.93], [-5.01, -4.17, 30.74], [-0.73, -0.13, 30.72], [0.45, -7.45, 30.23], [-0.77, -5.09, 43.56], [-0.77, -3.42, 41.36], [0.68, -4.26, 40.25], [-0.77, -5.1, 39.12], [-0.77, -3.42, 36.98], [-0.79, -5.12, 34.85], [0.69, -4.25, 33.8], [-0.75, -3.46, 32.69], [-6.57, -0.07, 43.56], [-2.22, -5.93, 41.36], [-0.77, -6.77, 40.25], [-6.56, -0.08, 39.12], [-2.22, -5.93, 36.98], [-6.57, -0.06, 34.81], [-0.78, -6.76, 33.67], [-2.19, -5.93, 32.5], [0.68, -2.58, 43.56], [-8.01, -0.91, 41.36], [-6.56, -1.75, 40.25], [0.68, -2.59, 39.12], [-8.01, -0.92, 36.98], [0.69, -2.57, 34.85], [-6.56, -1.75, 33.71], [-8.02, -0.91, 32.62], [-3.67, -5.09, 43.56], [-3.67, -3.42, 41.36], [-2.22, -4.26, 40.25], [-3.66, -5.1, 39.12], [-3.67, -3.42, 36.98], [-3.66, -5.13, 34.82], [-2.23, -4.29, 33.71], [-3.69, -3.44, 32.67], [-0.77, -0.07, 43.56], [-5.11, -5.93, 41.36], [-3.67, -6.77, 40.25], [-0.77, -0.08, 39.12], [-5.11, -5.93, 36.98], [-0.76, -0.06, 34.83], [-3.65, -6.76, 33.64], [-5.11, -5.91, 32.55], [-2.22, -2.58, 43.56], [-2.22, -0.91, 41.36], [-0.77, -1.75, 40.25], [-2.22, -2.59, 39.12], [-2.22, -0.92, 36.98], [-2.22, -2.58, 34.84], [-0.77, -1.75, 33.72], [-2.19, -0.91, 32.6], [2.13, -5.09, 43.56], [-6.56, -3.42, 41.36], [-5.11, -4.26, 40.25], [2.13, -5.1, 39.12], [-6.56, -3.42, 36.98], [2.14, -5.1, 34.84], [-5.12, -4.26, 33.77], [-6.56, -3.44, 32.56], [-3.67, -0.07, 43.56], [0.68, -5.93, 41.36], [2.13, -6.77, 40.25], [-3.66, -0.08, 39.12], [0.68, -5.93, 36.98], [-3.66, -0.07, 34.82], [2.13, -6.76, 33.68], [0.67, -5.87, 32.63], [-5.12, -2.58, 43.56], [-5.11, -0.91, 41.36], [-3.67, -1.75, 40.25], [-5.11, -2.59, 39.12], [-5.11, -0.92, 36.98], [-5.12, -2.57, 34.84], [-3.67, -1.74, 33.71], [-5.12, -0.91, 32.62]], "relaxed_positions_A": [[-0.1, -5.08, 6.84], [-2.11, -6.23, 8.33], [-0.09, -2.56, 8.21], [2.16, -3.78, 10.15], [-2.23, -3.79, 10.01], [0.05, -4.98, 11.91], [-4.4, -5.05, 11.84], [-2.17, -6.27, 13.65], [0.0, -2.51, 13.65], [2.17, -3.76, 15.42], [-2.17, -3.76, 15.42], [0.0, -5.02, 17.2], [-4.35, -5.02, 17.2], [-2.17, -6.27, 18.97], [0.0, -2.51, 18.97], [2.17, -3.76, 20.74], [-2.17, -3.76, 20.74], [0.0, -5.02, 22.52], [-4.35, -5.02, 22.52], [-2.17, -6.27, 24.29], [0.0, -2.51, 24.29], [2.15, -3.78, 25.98], [-2.2, -3.76, 26.15], [0.01, -5.21, 27.76], [-4.33, -5.1, 27.69], [-2.22, -5.99, 29.65], [0.55, -4.18, 30.8], [-2.23, -2.98, 30.26], [-2.28, -1.32, 6.84], [-4.28, -2.46, 8.33], [2.08, -6.32, 8.21], [-0.01, -0.01, 10.15], [-4.4, -0.03, 10.01], [-2.12, -1.22, 11.91], [-6.57, -1.28, 11.84], [-4.35, -2.51, 13.65], [2.17, -6.27, 13.65], [0.0, 0.0, 15.42], [-4.35, 0.0, 15.42], [-2.17, -1.25, 17.2], [-6.52, -1.25, 17.2], [-4.35, -2.51, 18.97], [2.17, -6.27, 18.97], [0.0, 0.0, 20.74], [-4.35, 0.0, 20.74], [-2.17, -1.25, 22.52], [-6.52, -1.25, 22.52], [-4.35, -2.51, 24.29], [2.17, -6.27, 24.29], [-4.3, -7.5, 26.1], [-0.05, -7.54, 26.05], [-2.2, -1.09, 27.56], [-6.67, -1.42, 29.92], [-4.99, -4.13, 30.76], [-0.68, -0.1, 30.75], [0.46, -7.44, 30.26], [-0.75, -5.08, 43.58], [-0.75, -3.41, 41.38], [0.7, -4.25, 40.26], [-0.75, -5.08, 39.13], [-0.75, -3.41, 36.99], [-0.77, -5.11, 34.86], [0.7, -4.25, 33.81], [-0.74, -3.45, 32.72], [-6.54, -0.06, 43.58], [-2.19, -5.92, 41.38], [-0.75, -6.76, 40.26], [-6.54, -0.07, 39.13], [-2.2, -5.92, 36.99], [-6.55, -0.06, 34.82], [-0.77, -6.75, 33.68], [-2.17, -5.92, 32.54], [0.7, -2.57, 43.58], [-7.99, -0.9, 41.38], [-6.54, -1.74, 40.26], [0.7, -2.58, 39.13], [-7.99, -0.9, 36.99], [0.71, -2.55, 34.85], [-6.54, -1.74, 33.72], [-7.99, -0.91, 32.65], [-3.65, -5.08, 43.58], [-3.64, -3.41, 41.38], [-2.2, -4.25, 40.26], [-3.64, -5.08, 39.13], [-3.64, -3.41, 36.99], [-3.65, -5.11, 34.84], [-2.21, -4.29, 33.74], [-3.66, -3.44, 32.68], [-0.75, -0.06, 43.58], [-5.09, -5.92, 41.38], [-3.64, -6.76, 40.26], [-0.75, -0.07, 39.13], [-5.09, -5.92, 36.99], [-0.75, -0.05, 34.84], [-3.63, -6.75, 33.66], [-5.09, -5.9, 32.59], [-2.2, -2.57, 43.58], [-2.19, -0.9, 41.38], [-0.75, -1.74, 40.26], [-2.19, -2.58, 39.13], [-2.2, -0.9, 36.99], [-2.21, -2.57, 34.84], [-0.74, -1.73, 33.73], [-2.17, -0.9, 32.62], [2.15, -5.08, 43.58], [-6.54, -3.41, 41.38], [-5.09, -4.25, 40.26], [2.15, -5.08, 39.13], [-6.54, -3.41, 36.99], [2.16, -5.09, 34.85], [-5.1, -4.25, 33.77], [-6.55, -3.43, 32.58], [-3.65, -0.06, 43.58], [0.7, -5.92, 41.38], [2.15, -6.76, 40.26], [-3.64, -0.07, 39.13], [0.7, -5.92, 36.99], [-3.64, -0.07, 34.82], [2.15, -6.75, 33.7], [0.69, -5.86, 32.66], [-5.09, -2.57, 43.58], [-5.09, -0.9, 41.38], [-3.64, -1.74, 40.26], [-5.09, -2.58, 39.13], [-5.09, -0.9, 36.99], [-5.1, -2.56, 34.84], [-3.65, -1.73, 33.7], [-5.1, -0.9, 32.6]], "largest_force_eV_per_A": 0.015}, "notes_on_the_results": {"warnings": ["PbSe's bare levels, and so the dipole, are those of its partly filled plane, and may be far from a real surface's. So may the line-up, where the crystals hardly bond.", "Spin–orbit coupling may close or invert PbSe's gap, so its edges may be out by a few tenths of an eV.", "The joined cell has rearranged, moving an atom of Se in PbSe by 2.3 Å, and another search could end elsewhere.", "The comparison with measurements had no search of the whole zone, and took every spin–orbit shift from r²SCAN, so it doesn't test how the edges of PbSe are found here."], "why_null": "Values of electron_barrier_eV, hole_barrier_eV and interface_dipole_eV that aren't known to be sound are left out."}, "run_times": ["structure search with the learned potential PET-MAD and D3 (128 atoms): 337 s on 16 vCPUs (AMD EPYC).", "r²SCAN+rVV10 potentials and edges of a bulk crystal in our DFT code (2 atoms): 4 s on 16 vCPUs (AMD EPYC).", "HSE06 band edges of a bulk crystal in our DFT code (2 atoms): 6 s on 16 vCPUs (AMD EPYC).", "r²SCAN+rVV10 relaxation of a slab in our DFT code, 3 runs (56 to 128 atoms): 44 to 305 s each on 16 vCPUs (Intel Xeon).", "r²SCAN+rVV10 single point of a slab in our DFT code, 3 runs (56 to 128 atoms): 32 to 190 s each on 16 vCPUs (Intel Xeon).", "HSE06 band edges of PbSe, at listed points and over the zone, in our DFT code (2 atoms): 9 s on 16 vCPUs (Intel Xeon).", "HSE06 band edges of PbSe over the zone, without and with spin–orbit coupling, each started from r²SCAN, in our DFT code (2 atoms): 41 s on 16 vCPUs (Intel Xeon)."]}